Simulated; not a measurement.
{"series": "Adsorption of ethyl compounds, EtX, on amorphous Al₂O₃ with 7.2 F per nm²", "what_changes": "the head group X", "about": "These values are gathered from the members' own records, and the series may have further members that aren't given here. A pair of members is compared in the methods that have both. The methods disagree on it if two put it in opposite orders, each by more than any stated margin, and it's otherwise too close to tell if one is within that margin. Signs are counted likewise. A percentage is null where the mean size is within the margin. Agreement between methods doesn't show that they're right.", "quantities": [{"quantity": "adsorption energy, in eV", "methods_and_checks": ["Plane-wave PAW DFT, with one adsorbate in a periodic slab's cell. A learned potential proposed the poses, r²SCAN+rVV10 relaxed the best, and the other functionals took its lowest structure, which they relaxed again on metals and left as it was elsewhere, so another form may be lower in them. Each value is for the lowest structure found in which the adsorbate stays whole, counted from the clean slab and the free adsorbate, and is negative for binding. A member that reacted in every start, or in effect in its lowest structure, is missing. Reactions weren't searched for and no barrier was calculated, so a member with no remark on a lower product may be only metastable too. Members can also differ in their cell, as each one's coverage shows, and unlike surfaces in their slab's thickness and in how fully they're ended."], "members": [{"member": "C2H6", "note": "0.9 per nm²; no bond to the surface; counted from a metastable form of the clean slab; its class is unchecked against measurements", "r²SCAN+rVV10": -0.37, "rev-vdW-DF2": -0.3, "RPBE-D3": -0.32, "HSE06-D3": -0.37, "ωB97M-V": -0.37}, {"member": "EtOH", "note": "0.9 per nm²; O bonded to the surface's Al at 1.91 Å; counted from a metastable form of the clean slab; its class is unchecked against measurements", "r²SCAN+rVV10": -1.7, "rev-vdW-DF2": -1.56, "RPBE-D3": -1.49, "HSE06-D3": -1.63, "ωB97M-V": -1.7}, {"member": "EtSH", "note": "0.9 per nm²; S bonded to the surface's Al at 2.44 Å, with 1 Al–F bond of the slab opened; counted from a metastable form of the clean slab; its class is unchecked against measurements", "r²SCAN+rVV10": -1.28, "rev-vdW-DF2": -1.19, "RPBE-D3": -1.25, "HSE06-D3": -1.32, "ωB97M-V": -1.25}], "agreement": {"margin": 0.05, "all methods": {"on_each_member's_sign": {"agree": 3, "disagree": 0}, "on_each_pair's_order": {"agree": 3, "disagree": 0}}, "rev-vdW-DF2 against r²SCAN+rVV10": {"on_each_member's_sign": {"agree": 3, "disagree": 0}, "on_each_pair's_order": {"agree": 3, "disagree": 0}, "mean_difference": 0.1, "mean_absolute_difference_as_percent_of_the_mean_size": 9.0, "mean_absolute_difference_in_changes_between_members_as_percent_of_their_mean_size": 5.3}, "RPBE-D3 against r²SCAN+rVV10": {"on_each_member's_sign": {"agree": 3, "disagree": 0}, "on_each_pair's_order": {"agree": 3, "disagree": 0}, "mean_difference": 0.0967, "mean_absolute_difference_as_percent_of_the_mean_size": 8.7, "mean_absolute_difference_in_changes_between_members_as_percent_of_their_mean_size": 13.5}, "HSE06-D3 against r²SCAN+rVV10": {"on_each_member's_sign": {"agree": 3, "disagree": 0}, "on_each_pair's_order": {"agree": 3, "disagree": 0}, "mean_difference": 0.01, "mean_absolute_difference_as_percent_of_the_mean_size": 3.3, "mean_absolute_difference_in_changes_between_members_as_percent_of_their_mean_size": 8.3}, "ωB97M-V against r²SCAN+rVV10": {"on_each_member's_sign": {"agree": 3, "disagree": 0}, "on_each_pair's_order": {"agree": 3, "disagree": 0}, "mean_difference": 0.01, "mean_absolute_difference_as_percent_of_the_mean_size": 0.9, "mean_absolute_difference_in_changes_between_members_as_percent_of_their_mean_size": 2.3}}}]}